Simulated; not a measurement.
{"property": "the binding of an adsorbed atom to a step, and its effect on the step's energy", "crystal": "RuAl, in the B2 structure", "terrace": "(110)", "step": "the step along [1-11]", "guest": "N", "series": ["Adsorbed atoms at the step along [1-11] on RuAl(110), by the guest", "N adsorbed at steps, by the surface and its step"], "method": "Plane-wave PAW DFT in VASP 6.6.1, in r²SCAN+rVV10, PBEsol and RPBE, with the datasets N, Al and Ru (made for PBE), a cutoff of 400 eV and 0.3 eV of first-order Methfessel–Paxton smearing, from which the energies are extrapolated to none. In rVV10, b is 11.95. PBEsol relaxed the atoms, keeping their symmetry, until no force passed 0.020 eV/Å, with rough real-space projectors and 8 k-points in the whole zone. Each method's energy is a single point on that structure, stretched to the method's own bulk lattice, on 16 k-points in PBEsol and as dense a mesh in the others. The runs have no spin. There is no spin–orbit, zero-point or thermal term. No reconstruction was tried, though some real faces and edges have one. The slab is a (5 4 -1) vicinal face of 92 atoms, about 5 layers thick with its lowest 44 atoms held, whose terraces are 10.9 Å wide. It has one guest in each 10.3 Å along the steps. All sites share that cell and k-mesh, and the single points have a dipole correction.", "definitions": "The guest was relaxed from 7 hollow, bridge and top sites in the terrace's middle, and from 19 at the step: the hollows beside its edge or its foot, which is the lower terrace's first bare row, and the edge's bridges and tops, with the bridges between edge and foot. Of those starts, 16 were stopped after at most 15 steps, while still moving and over 0.5 eV above the lowest at the same place. Starts that ended alike are listed once, and one that slid to a repeat of a terrace's site nearer to a step is left out, though it can lie lower. Up to three sites at each place, within 0.15 eV of its lowest, then had each method's single point. No vibrations were calculated, so some sites may be saddles. Sites under the surface, at kinks or in place of a host's atom weren't tried, and may lie lower. The binding is the lowest energy in the terrace's middle less the lowest at the step, so a positive one means that the guest gathers at steps. The ratio of occupancies is the Boltzmann factor of that alone, for dilute guests in equilibrium. The change in the step's energy is for moving one guest from the terraces to each 10.3 Å of step. Distances are PBEsol's, with the edge and the terrace's plane taken at the unrelaxed sites, and neighbours' coordinates are along the step, across it towards the lower terrace, and up from the terrace. A change in the work function is from the clean slab's, is converged only to about 0.04 eV, and is left out where a run's density hadn't settled enough for that.", "known_errors": "This method missed our check against 30 observations of whether a guest gathers at steps, which asked it to beat always guessing steps. The sign of r²SCAN+rVV10's binding was right in 27 of the 29 that it was run on, and PBEsol's and RPBE's in 28 of 30, exactly as many as by that guess. Every wrong sign was that of a binding within about 0.06 eV of zero, and r²SCAN+rVV10's for Fe in Pt compared unlike magnetic states. The test is weak: only two of the observed guests stay on terraces, several were seen as rows and not as single atoms, and it doesn't test the binding's size. Those counts are for our usual k-mesh. On a denser one, r²SCAN+rVV10's binding of S on Cu(100) goes from just under zero to 0.02 eV, which makes that sign wrong too. The cell's size is the largest numerical error that we found. In PBEsol tests of guests on Cu, Mo and Ru, terraces about 1.5 times as wide moved the binding by 0.01 to 0.12 eV, which is 5 to 40% of those over 0.1 eV. From five to seven layers, that of Cu in Mo ranged from 0.30 to 0.35 eV. From five to eight, that of In in Cu fell from 0.13 to 0.09 eV, though on a denser k-mesh only from 0.11 to 0.10. Denser meshes moved four guests' bindings by at most 0.02 eV (17%), but that of S on a thinner slab of Cu(100) from 0.03 to 0.06 eV. For 40 guests on Cu and Ag that we chose for their sensitivity to the mesh, one 1.4 times as dense each way as our usual one moved the bindings by a median of 0.03 eV and by at most 0.05 eV, and those over 0.1 eV by 4 to 30%. On Al, a mesh 1.7 times as dense each way as our usual one moved them by up to 0.05 eV, which took that of Ag from 0.25 to 0.20 eV (20%). Relaxing in each method moved those of In and O on Cu, which have no spin, by under 0.01 eV (5%). In r²SCAN+rVV10 it lowered that of Mo in Cu, whose moment differs between methods, by 0.03 eV (19%). Randomly moved starts found no lower site in four cases.", "binding_to_the_step_eV": {"r²SCAN+rVV10": 0.23, "PBEsol": 0.25, "RPBE": 0.13}, "agreement": "The methods agree on its sign, and their range is 59% of their mean.", "lowest_at_the_step": {"r²SCAN+rVV10": "site 4", "PBEsol": "site 4", "RPBE": "site 4"}, "check_of_the_k_mesh": "On the relaxations' mesh, which is about 1.5 times as coarse each way, PBEsol's binding changes by -13 meV (5%), and its energies relative to the terrace by up to 13 meV. The values' own mesh usually errs by much less.", "log10_of_the_ratio_of_the_best_step_site's_occupancy_to_the_best_terrace_site's": {"25 °C": {"r²SCAN+rVV10": 3.9, "PBEsol": 4.3, "RPBE": 2.2}, "200 °C": {"r²SCAN+rVV10": 2.5, "PBEsol": 2.7, "RPBE": 1.4}, "400 °C": {"r²SCAN+rVV10": 1.7, "PBEsol": 1.9, "RPBE": 1.0}}, "change_in_the_step's_energy_at_this_coverage_meV_per_ang": {"r²SCAN+rVV10": -22, "PBEsol": -24, "RPBE": -13}, "clean_step_energy_from_thicker_slabs_meV_per_ang": {"r²SCAN+rVV10": 169, "PBEsol": 159, "RPBE": 139}, "sites": [{"site": 1, "place": "on the terrace", "nearest_atoms": "2 Ru of the terrace at 1.85 to 1.86 Å", "above_the_terrace's_plane_ang": 1.07, "energy_relative_to_the_lowest_on_the_terrace_eV": {"r²SCAN+rVV10": 0.0, "PBEsol": 0.0, "RPBE": 0.0}, "neighbours_from_the_guest_ang": ["Ru 1.27 -0.85 -1.04", "Ru -0.41 1.48 -1.05", "Al -1.43 -1.00 -1.02", "Al 2.24 1.63 -1.10", "Al 0.40 0.30 -3.21"]}, {"site": 2, "place": "on the terrace", "nearest_atoms": "2 Ru of the terrace at 1.84 to 1.86 Å", "above_the_terrace's_plane_ang": 1.07, "energy_relative_to_the_lowest_on_the_terrace_eV": {"r²SCAN+rVV10": 0.03, "PBEsol": 0.03, "RPBE": 0.03}}, {"site": 3, "place": "on the terrace", "nearest_atoms": "1 Ru of the terrace at 1.64 Å", "above_the_terrace's_plane_ang": 2.04, "energy_above_this_place's_lowest_in_the_relaxations_eV": {"PBEsol": 1.7}}, {"site": 4, "place": "at the step", "nearest_atoms": "1 Ru of the terrace at 1.95 Å, 1 Ru of the edge at 1.96 Å, 1 Ru of the foot at 1.97 Å and 1 Al of the foot at 2.03 Å", "beyond_the_edge_ang": 1.94, "above_the_edge_ang": -0.89, "energy_relative_to_the_lowest_on_the_terrace_eV": {"r²SCAN+rVV10": -0.23, "PBEsol": -0.25, "RPBE": -0.13}, "neighbours_from_the_guest_ang": ["Ru -0.22 1.58 -1.11", "Ru -0.17 -1.81 0.72", "Ru 1.46 -0.67 -1.14", "Al -1.34 -0.77 -1.31", "Al 2.40 1.76 -1.27"]}, {"site": 5, "place": "at the step", "nearest_atoms": "1 Ru of the edge at 1.85 Å and 1 Ru of the terrace at 1.88 Å", "beyond_the_edge_ang": -0.87, "above_the_edge_ang": 1.0, "energy_above_this_place's_lowest_in_the_relaxations_eV": {"PBEsol": 0.28}}, {"site": 6, "place": "at the step", "nearest_atoms": "1 Ru of the edge at 1.84 Å and 1 Ru of the terrace at 1.85 Å", "beyond_the_edge_ang": -1.57, "above_the_edge_ang": 1.02, "energy_above_this_place's_lowest_in_the_relaxations_eV": {"PBEsol": 0.5}}, {"site": 7, "place": "at the step", "nearest_atoms": "1 Ru of the terrace at 1.82 Å and 1 Ru of the foot at 1.89 Å", "beyond_the_edge_ang": 2.94, "above_the_edge_ang": -1.03, "energy_above_this_place's_lowest_in_the_relaxations_eV": {"PBEsol": 0.73}}, {"site": 8, "place": "at the step", "nearest_atoms": "1 Ru of the edge at 1.75 Å", "beyond_the_edge_ang": 0.61, "above_the_edge_ang": 1.05, "energy_above_this_place's_lowest_in_the_relaxations_eV": {"PBEsol": 1.5}}], "clean_slab_in_PBEsol": {"work_function_eV": 4.74}, "bulk_lattices_ang": {"r²SCAN+rVV10": {"a": 2.981}, "PBEsol": {"a": 2.978}, "RPBE": {"a": 3.02}}, "doubts": ["Some of these results are doubtful; see the notes after them."], "notes_on_the_results": {"doubts": ["In r²SCAN+rVV10, spin lowered most clean stepped slabs of this surface. It wasn't tried here, so that method's values may not be of its lowest state."]}, "run_times": ["r²SCAN+rVV10 fit of a bulk lattice, in VASP (2 atoms): 163 s on 16 vCPUs (AMD EPYC).", "PBEsol fit of a bulk lattice, in VASP (2 atoms): 38 s on 16 vCPUs (AMD EPYC).", "RPBE fit of a bulk lattice, in VASP (2 atoms): 39 s on 16 vCPUs (Intel Xeon).", "PBEsol relaxation of a slab, in VASP, 11 runs (46 to 93 atoms): 408 to 1,543 s each on 32 vCPUs (AMD EPYC, Intel Xeon).", "PBEsol relaxation of a slab, in VASP, which ended unfinished, 20 runs (93 atoms): 733 to 1,471 s each on 32 vCPUs (AMD EPYC, Intel Xeon).", "PBEsol single point of a slab, in VASP, 5 runs (92 to 93 atoms): 385 to 581 s each on 32 vCPUs (AMD EPYC, Intel Xeon).", "r²SCAN+rVV10 single point of a slab, in VASP, 3 runs (93 atoms): 1,037 to 1,719 s each on 32 vCPUs (AMD EPYC).", "RPBE single point of a slab, in VASP, 3 runs (93 atoms): 768 to 2,927 s each on 32 vCPUs (AMD EPYC, Intel Xeon)."]}